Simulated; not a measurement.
{"formula": "GdMo4C4", "space_group": "I4/m", "property": "magnetic ground state among collinear orders", "method": {"name": "r²SCAN", "program": "dft", "known_error": "On compounds whose moments are Gd's in our tests, it told rightly whether a magnet has a net moment or is an antiferromagnet in 74 of 88, and gave a net moment to 14 of the 68 antiferromagnets. Its competing phases and elements may have used any of our builds. Put on one zero, their energies agreed within 0.13 meV per atom in nine of ten, but about one magnetic run in fifty ended in another state."}, "notes": ["The moments are spins alone, and a site's is that within a sphere whose radius is about 0.4 of its atom's shortest bond.", "r²SCAN can choose the wrong magnetic order in a metal."], "caution": "Some of these results are doubtful; see the notes after them.", "structure": {"cell": {"a": 8.399, "c": 3.251}, "sites": [["Gd", "2a", 0, 0, 0], ["Mo", "8h", 0.1809, 0.37, 0], ["C", "8h", 0.2668, 0.5989, 0]], "relaxed_in": "r²SCAN", "starting_structure": "a guess, made by putting other elements into another crystal's structure, and relaxing or resizing it with learned potentials"}, "values": {"magnetic_order": "antiferromagnetic", "kind_of_order_is_decided_in_this_method": false, "net_moment_μB_per_formula_unit": 0.0, "site_moments_μB": {"Gd": [6.96, -6.96]}, "list_of_orders": [{"order": "the ground state's order (spins opposed in none of the Gd–Gd pairs at 3.25 Å and half at 6.16 Å)", "energy_meV_per_magnetic_atom": -1.9}, {"order": "parallel spins", "energy_meV_per_magnetic_atom": 0}, {"order": "spins opposed in none of the Gd–Gd pairs at 3.25 Å and all at 6.16 Å", "energy_meV_per_magnetic_atom": 0.6}, {"order": "spins opposed in half of the Gd–Gd pairs at 3.25 Å and 3/4 at 6.16 Å", "energy_meV_per_magnetic_atom": 5.2}, {"order": "spins opposed in all of the Gd–Gd pairs at 3.25 Å and half at 6.16 Å", "energy_meV_per_magnetic_atom": 13.3}]}, "ground_state": {"method": "r²SCAN", "program": "dft", "energy_above_hull_meV_per_atom": 0}, "notes_on_the_results": {"notes": ["By their coarse meshes of k-points, the list's energies can be several meV off.", "The magnetic order is undecided, since the lowest states are too close to rank with confidence. One of them has a net moment of 6.9 μB per formula unit, and the values are for another. Spins are parallel out to 3.25 Å, and opposed in half of the Gd–Gd pairs at 6.16 Å and in none at 6.50 Å. The spins form alternating (110) layers, 5.9 Å apart.", "This is the lowest state found from six collinear starts. The list's distances and energies, per Gd, are from rougher runs with fewer k-points, on the structure relaxed from parallel spins. With the full k-points, and relaxed only where that promised a gain, this state lies 1.5 meV per Gd below parallel spins. Relaxing this order promised next to no gain, so its structure is the one to which the parallel start relaxed. The list leaves out further states, from +6.6 up."]}}